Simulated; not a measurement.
{"series": "Local modes of Al_Si–C_O in α-quartz SiO₂, by charge", "what_changes": "the charge", "about": "These values are gathered from the members' own records, and the series may have further members that aren't given here. A pair of members is compared in the methods that have both. The methods disagree on it if two put it in opposite orders, each by more than any stated margin, and it's otherwise too close to tell if one is within that margin. Signs are counted likewise. A percentage is null where the mean size is within the margin. Agreement between methods doesn't show that they're right.", "quantities": [{"quantity": "the harmonic wavenumber of the highest local vibrational mode of the defect's light atoms and their neighbours, in cm⁻¹", "methods_and_checks": ["Plane-wave PAW DFT in VASP, by finite displacements, in cells of 64 to 224 sites. Each method relaxes the defect itself, on one fixed lattice. A mode counts as local only outside the host's phonon bands, so a defect with none may still vibrate faster than one whose mode lies in a gap between them. Another method's value is for the mode that is highest in r²SCAN, though it may not be that method's own highest. It's r²SCAN's value times their ratio, which may be from a smaller cell or fewer k-points. A small v is a vacancy. For modes of heavier atoms, r²SCAN passed a check against 45 measured lines in semiconductors, with none in an oxide. It found no mode for one. Its harmonic values of the rest were 2.0% off on average and 9% at worst, and its changes between defects in one host were 8% off, with the right sign in 269 of the 270 that were over 3%. HSE06 was about 2% off, and PBEsol and RPBE 3 to 4% too low."], "members": [{"member": "+1", "note": "In r²SCAN it lies 18% above the host's phonon bands. The light atom with the largest share is C (58%), which is nearest to O at 1.29 Å and Si at 1.92 Å.", "r²SCAN": 1450.0, "HSE06": 1520.0, "PBEsol": 1450.0, "RPBE": 1411.0}, {"member": "+3", "note": "In r²SCAN it lies 91% above the host's phonon bands. The light atom with the largest share is C (59%), which is nearest to O at 1.12 Å and Si at 1.98 Å. Its form may be metastable in r²SCAN.", "r²SCAN": 2340.0, "HSE06": 2418.0, "PBEsol": 2295.0, "RPBE": 2276.0}], "agreement": {"margin": 10.0, "all methods": {"on_each_member's_sign": {"agree": 2, "disagree": 0}, "on_each_pair's_order": {"agree": 1, "disagree": 0}}, "HSE06 against r²SCAN": {"on_each_member's_sign": {"agree": 2, "disagree": 0}, "on_each_pair's_order": {"agree": 1, "disagree": 0}, "mean_difference": 74.0, "mean_absolute_difference_as_percent_of_the_mean_size": 3.9, "mean_absolute_difference_in_changes_between_members_as_percent_of_their_mean_size": 0.9}, "PBEsol against r²SCAN": {"on_each_member's_sign": {"agree": 2, "disagree": 0}, "on_each_pair's_order": {"agree": 1, "disagree": 0}, "mean_difference": -22.5, "mean_absolute_difference_as_percent_of_the_mean_size": 1.2, "mean_absolute_difference_in_changes_between_members_as_percent_of_their_mean_size": 5.1}, "RPBE against r²SCAN": {"on_each_member's_sign": {"agree": 2, "disagree": 0}, "on_each_pair's_order": {"agree": 1, "disagree": 0}, "mean_difference": -51.5, "mean_absolute_difference_as_percent_of_the_mean_size": 2.7, "mean_absolute_difference_in_changes_between_members_as_percent_of_their_mean_size": 2.8}}}]}